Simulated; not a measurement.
{"formula": "CsCdAsO4", "space_group": "R-3", "property": "effective masses", "method": {"name": "r²SCAN without spin–orbit coupling or phonons, as the bare bands' conductivity masses, averaged over each edge's carriers at 300 K", "program": "The DFT code and BoltzTraP2 26.3.1", "known_error": "We have no test on bands as narrow as its holes', whose masses depend strongly on the functional, and whose real carriers often hop as small polarons, while in our tests the electrons' masses of 12 semiconductors were 8% off HSE06's."}, "notes": ["A carrier's mass is the harmonic mean over directions.", "The distance to the next band is the least at one k-point, among the states within 0.1 eV of the edge.", "Values are capped at 50 mₑ. A heavier mass is only rough, and the interpolation's noise can make it far too light.", "Coordinates of k are in the reciprocal axes of the conventional cell.", "The remaining notes are on the crystal's structure and ground state.", "The gap in r²SCAN is typically 20 to 30% too narrow, by our tests."], "caution": "The crystal's structure or ground state is in some doubt; see the notes after the results.", "structure": {"cell": {"a": 5.395, "c": 31.361}, "sites": [["Cs", "6c", 0, 0, 0.2104], ["Cd", "6c", 0, 0, 0.3376], ["As", "6c", 0, 0, 0.0593], ["O", "6c", 0, 0, 0.1127], ["O", "18f", 0.0149, 0.3074, 0.9582]], "relaxed_in": "r²SCAN", "starting_structure": "a guess, made by putting other elements into another crystal's structure, and relaxing or resizing it with learned potentials"}, "values": {"electron_mass_mₑ": 0.45, "electron_masses_by_direction_mₑ": {"in the ab plane": 0.38, "along c": 0.71}, "electron_density_of_states_mass_mₑ": 0.45, "effective_density_of_conduction_states_at_300_K_per_cm3": 7.6e+18, "conduction_bottom_at": "Γ", "distance_to_the_next_conduction_band_eV": 2.25, "hole_mass_mₑ": 8.3, "hole_masses_by_direction_mₑ": {"in the ab plane": 5.6, "along c": "over 50"}, "hole_density_of_states_mass_mₑ": 9.8, "effective_density_of_valence_states_at_300_K_per_cm3": 7.7e+20, "valence_top_at": "near k = (0.66, −0.34, 0.25)", "distance_to_the_next_valence_band_eV": 0.05}, "ground_state": {"method": "r²SCAN", "program": "dft", "energy_above_hull_meV_per_atom": 0, "magnetic_order": "none"}, "notes_on_the_results": {"notes": ["Holes, whose edge lies at a point near k = (0.66, −0.34, 0.25): 5.64 mₑ in the ab plane and 150 along c, with a harmonic mean of 8.31. Their density-of-states mass, with all bands and valleys, is 9.80 mₑ. At the edge's own wavevector, the next band lies 0.14 eV lower. Among the states within 0.1 eV of the edge, that vertical distance falls to about 0.05 eV.", "The remaining notes are on the crystal's structure and ground state.", "Learned potentials relaxed some other structures of this formula and put them higher, and DFT didn't calculate them, so one may still be lower."]}, "run_times": {"this_property": ["r²SCAN single point with band energies, 2 runs (14 atoms, 49 k-points): 10 s (bands at 1 k-point) and 18 s (bands at 42 k-points) on 4 vCPUs (Intel Xeon).", "r²SCAN single point with band energies, 4 runs (14 atoms, 49 k-points): from 12 s (bands at 164 k-points) to 13 s (bands at 320 k-points) on 16 vCPUs (Intel Xeon), summing to 50 s.", "BoltzTraP2, band interpolation and Boltzmann transport (14 atoms, 7 bands, 270 irreducible k-points): 7 s on 4 vCPUs (AMD EPYC).", "Together these used 16 vCPU-minutes."]}}